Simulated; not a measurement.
{"series": "A free film of a compound in the phase polar orthorhombic (Pca2₁) with (001) faces, 6 layers of cations thick, at its crystal's own lattice, with 3 × (H2O taken up) on each face of the cell, with 1 × (H⁺ taken off on the polarisation's positive face and H⁺ added on its negative one) in the cell", "what_changes": "the compound", "about": "These values are gathered from the members' own records, and the series may have further members that aren't given here. A pair of members is compared in the methods that have both. The methods disagree on it if two put it in opposite orders, each by more than any stated margin, and it's otherwise too close to tell if one is within that margin. Signs are counted likewise. A percentage is null where the mean size is within the margin. Agreement between methods doesn't show that they're right.", "quantities": [{"quantity": "the mean surface energy of its two faces, against free H2O at 0 K, in J/m²", "methods_and_checks": ["Single points, in VASP unless another code is named, on r²SCAN+rVV10 structures that the learned potential PET-MAD searched, at 0 K with static nuclei. One-shot HSE06 is HSE06's energy and levels on r²SCAN+rVV10's orbitals, without self-consistency. It hasn't been checked against measurements. A search with twice the effort, from another seed, found a lower form, by over 0.02 J/m², in 3 of 34 films with an ending or moved ions that keep their phase. The largest gain was 0.09 J/m², or 8% of their mean surface energy. The records give the forms so found, but a film with no such start may have missed as much."], "members": [{"member": "HfO2", "note": "The first empty level of the film lies so near the vacuum's that it may be a state of the vacuum. Some of its molecules are on no cation, and its levels depend on how those are turned, so they aren't compared.", "r²SCAN+rVV10": -0.576, "r²SCAN": -0.561, "PBEsol": -0.659, "LDA": -1.141, "one-shot HSE06": -0.369, "HSE06": -0.377}, {"member": "ZrO2", "note": "Some of its molecules are on no cation, and its levels depend on how those are turned, so they aren't compared.", "r²SCAN+rVV10": -0.571, "r²SCAN": -0.551, "PBEsol": -0.639, "LDA": -1.103, "one-shot HSE06": -0.364, "HSE06": -0.372}, {"member": "Hf0.5Zr0.5O2", "note": "Some of its molecules are on no cation, and its levels depend on how those are turned, so they aren't compared.", "r²SCAN+rVV10": -0.58, "r²SCAN": -0.562, "PBEsol": -0.655, "LDA": -1.128, "one-shot HSE06": -0.373, "HSE06": -0.381}], "agreement": {"margin": 0.02, "all methods": {"on_each_member's_sign": {"agree": 3, "disagree": 0}, "on_each_pair's_order": {"agree": 0, "disagree": 0, "too_close_to_tell": 3}}, "r²SCAN against r²SCAN+rVV10": {"on_each_member's_sign": {"agree": 3, "disagree": 0}, "on_each_pair's_order": {"agree": 0, "disagree": 0, "too_close_to_tell": 3}, "mean_difference": 0.0177, "mean_absolute_difference_as_percent_of_the_mean_size": 3.1, "mean_absolute_difference_in_changes_between_members_as_percent_of_their_mean_size": null}, "PBEsol against r²SCAN+rVV10": {"on_each_member's_sign": {"agree": 3, "disagree": 0}, "on_each_pair's_order": {"agree": 0, "disagree": 0, "too_close_to_tell": 3}, "mean_difference": -0.0753, "mean_absolute_difference_as_percent_of_the_mean_size": 13.1, "mean_absolute_difference_in_changes_between_members_as_percent_of_their_mean_size": null}, "LDA against r²SCAN+rVV10": {"on_each_member's_sign": {"agree": 3, "disagree": 0}, "on_each_pair's_order": {"agree": 0, "disagree": 0, "too_close_to_tell": 3}, "mean_difference": -0.548, "mean_absolute_difference_as_percent_of_the_mean_size": 95.3, "mean_absolute_difference_in_changes_between_members_as_percent_of_their_mean_size": null}, "one-shot HSE06 against r²SCAN+rVV10": {"on_each_member's_sign": {"agree": 3, "disagree": 0}, "on_each_pair's_order": {"agree": 0, "disagree": 0, "too_close_to_tell": 3}, "mean_difference": 0.207, "mean_absolute_difference_as_percent_of_the_mean_size": 36.0, "mean_absolute_difference_in_changes_between_members_as_percent_of_their_mean_size": null}, "HSE06 against r²SCAN+rVV10": {"on_each_member's_sign": {"agree": 3, "disagree": 0}, "on_each_pair's_order": {"agree": 0, "disagree": 0, "too_close_to_tell": 3}, "mean_difference": 0.199, "mean_absolute_difference_as_percent_of_the_mean_size": 34.6, "mean_absolute_difference_in_changes_between_members_as_percent_of_their_mean_size": null}}}, {"quantity": "the film's energy over the compound's usual crystal, against free H2O at 0 K, in meV per cation", "methods_and_checks": ["Single points, in VASP unless another code is named, on r²SCAN+rVV10 structures that the learned potential PET-MAD searched, at 0 K with static nuclei. One-shot HSE06 is HSE06's energy and levels on r²SCAN+rVV10's orbitals, without self-consistency. It hasn't been checked against measurements. A search with twice the effort, from another seed, found a lower form, by over 0.02 J/m², in 3 of 34 films with an ending or moved ions that keep their phase. The largest gain was 0.09 J/m², or 8% of their mean surface energy. The records give the forms so found, but a film with no such start may have missed as much."], "members": [{"member": "HfO2", "note": "The first empty level of the film lies so near the vacuum's that it may be a state of the vacuum. Some of its molecules are on no cation, and its levels depend on how those are turned, so they aren't compared.", "r²SCAN+rVV10": -112.2, "r²SCAN": -91.1, "PBEsol": -119.6, "LDA": -262.4, "one-shot HSE06": -28.8, "HSE06": -30.4}, {"member": "ZrO2", "note": "Some of its molecules are on no cation, and its levels depend on how those are turned, so they aren't compared.", "r²SCAN+rVV10": -123.9, "r²SCAN": -103.0, "PBEsol": -125.3, "LDA": -266.2, "one-shot HSE06": -38.8, "HSE06": -40.7}, {"member": "Hf0.5Zr0.5O2", "note": "Some of its molecules are on no cation, and its levels depend on how those are turned, so they aren't compared.", "r²SCAN+rVV10": -120.1, "r²SCAN": -99.2, "PBEsol": -124.4, "LDA": -266.5, "one-shot HSE06": -35.9, "HSE06": -37.7}], "agreement": {"margin": 3.0, "all methods": {"on_each_member's_sign": {"agree": 3, "disagree": 0}, "on_each_pair's_order": {"agree": 2, "disagree": 0, "too_close_to_tell": 1}}, "r²SCAN against r²SCAN+rVV10": {"on_each_member's_sign": {"agree": 3, "disagree": 0}, "on_each_pair's_order": {"agree": 3, "disagree": 0}, "mean_difference": 21.0, "mean_absolute_difference_as_percent_of_the_mean_size": 17.7, "mean_absolute_difference_in_changes_between_members_as_percent_of_their_mean_size": 1.7}, "PBEsol against r²SCAN+rVV10": {"on_each_member's_sign": {"agree": 3, "disagree": 0}, "on_each_pair's_order": {"agree": 2, "disagree": 0, "too_close_to_tell": 1}, "mean_difference": -4.37, "mean_absolute_difference_as_percent_of_the_mean_size": 3.7, "mean_absolute_difference_in_changes_between_members_as_percent_of_their_mean_size": 51.3}, "LDA against r²SCAN+rVV10": {"on_each_member's_sign": {"agree": 3, "disagree": 0}, "on_each_pair's_order": {"agree": 2, "disagree": 0, "too_close_to_tell": 1}, "mean_difference": -146.0, "mean_absolute_difference_as_percent_of_the_mean_size": 123.2, "mean_absolute_difference_in_changes_between_members_as_percent_of_their_mean_size": 67.5}, "one-shot HSE06 against r²SCAN+rVV10": {"on_each_member's_sign": {"agree": 3, "disagree": 0}, "on_each_pair's_order": {"agree": 2, "disagree": 0, "too_close_to_tell": 1}, "mean_difference": 84.2, "mean_absolute_difference_as_percent_of_the_mean_size": 70.9, "mean_absolute_difference_in_changes_between_members_as_percent_of_their_mean_size": 14.5}, "HSE06 against r²SCAN+rVV10": {"on_each_member's_sign": {"agree": 3, "disagree": 0}, "on_each_pair's_order": {"agree": 2, "disagree": 0, "too_close_to_tell": 1}, "mean_difference": 82.5, "mean_absolute_difference_as_percent_of_the_mean_size": 69.5, "mean_absolute_difference_in_changes_between_members_as_percent_of_their_mean_size": 12.0}}}, {"quantity": "the mean surface stress, in N/m", "methods_and_checks": ["Single points, in VASP unless another code is named, on r²SCAN+rVV10 structures that the learned potential PET-MAD searched, at 0 K with static nuclei. One-shot HSE06 is HSE06's energy and levels on r²SCAN+rVV10's orbitals, without self-consistency. It hasn't been checked against measurements. A search with twice the effort, from another seed, found a lower form, by over 0.02 J/m², in 3 of 34 films with an ending or moved ions that keep their phase. The largest gain was 0.09 J/m², or 8% of their mean surface energy. The records give the forms so found, but a film with no such start may have missed as much."], "members": [{"member": "HfO2", "note": "The first empty level of the film lies so near the vacuum's that it may be a state of the vacuum. Some of its molecules are on no cation, and its levels depend on how those are turned, so they aren't compared.", "r²SCAN+rVV10": -0.87}, {"member": "ZrO2", "note": "Some of its molecules are on no cation, and its levels depend on how those are turned, so they aren't compared.", "r²SCAN+rVV10": -0.61}, {"member": "Hf0.5Zr0.5O2", "note": "Some of its molecules are on no cation, and its levels depend on how those are turned, so they aren't compared.", "r²SCAN+rVV10": -0.77}]}, {"quantity": "the polar shift in the film's middle, as a percentage of the crystal's", "methods_and_checks": ["Single points, in VASP unless another code is named, on r²SCAN+rVV10 structures that the learned potential PET-MAD searched, at 0 K with static nuclei. One-shot HSE06 is HSE06's energy and levels on r²SCAN+rVV10's orbitals, without self-consistency. It hasn't been checked against measurements. A search with twice the effort, from another seed, found a lower form, by over 0.02 J/m², in 3 of 34 films with an ending or moved ions that keep their phase. The largest gain was 0.09 J/m², or 8% of their mean surface energy. The records give the forms so found, but a film with no such start may have missed as much. With hydrogen on the faces, the levels depend on which of several nearly tied arrangements is lowest. In 33 of our first 94 watered films with several forms, those within 0.1 eV of each other differed by over 0.5 eV in the vacuum's step, and by up to 1.9 eV, or 30% of an ionisation energy."], "members": [{"member": "HfO2", "note": "The first empty level of the film lies so near the vacuum's that it may be a state of the vacuum. Some of its molecules are on no cation, and its levels depend on how those are turned, so they aren't compared.", "r²SCAN+rVV10": 109.0}, {"member": "ZrO2", "note": "Some of its molecules are on no cation, and its levels depend on how those are turned, so they aren't compared.", "r²SCAN+rVV10": 109.0}, {"member": "Hf0.5Zr0.5O2", "note": "Some of its molecules are on no cation, and its levels depend on how those are turned, so they aren't compared.", "r²SCAN+rVV10": 109.0}]}]}